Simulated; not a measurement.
{"series": "Adsorption of the hydrides of Ge, As, Se and Br on Si(100)-(2×1), with one OH and one H on each dimer, and every OH on the same side of the row", "what_changes": "the element", "about": "These values are gathered from the members' own records, and the series may have further members that aren't given here. A pair of members is compared in the methods that have both. The methods disagree on it if two put it in opposite orders, each by more than any stated margin, and it's otherwise too close to tell if one is within that margin. Signs are counted likewise. A percentage is null where the mean size is within the margin. Agreement between methods doesn't show that they're right.", "quantities": [{"quantity": "adsorption energy, in eV", "methods_and_checks": ["Plane-wave PAW DFT, with one adsorbate in a periodic slab's cell. A learned potential proposed the poses, r²SCAN+rVV10 relaxed the best, and the other functionals took its lowest structure, which they relaxed again on metals and left as it was elsewhere, so another form may be lower in them. Each value is for the lowest structure found in which the adsorbate stays whole, counted from the clean slab and the free adsorbate, and is negative for binding. A member that reacted in every start, or in effect in its lowest structure, is missing. Reactions weren't searched for and no barrier was calculated, so a member with no remark on a lower product may be only metastable too. Members can also differ in their cell, as each one's coverage shows, and unlike surfaces in their slab's thickness and in how fully they're ended."], "members": [{"member": "GeH4", "note": "0.8 per nm²; no bond to the surface; counted from a metastable form of the clean slab; its class is unchecked against measurements", "r²SCAN+rVV10": -0.25, "rev-vdW-DF2": -0.23, "RPBE-D3": -0.21, "HSE06-D3": -0.32, "ωB97M-V": -0.3}, {"member": "AsH3", "note": "0.8 per nm²; no bond to the surface; counted from a metastable form of the clean slab; its class is unchecked against measurements", "r²SCAN+rVV10": -0.27, "rev-vdW-DF2": -0.27, "RPBE-D3": -0.26, "HSE06-D3": -0.37, "ωB97M-V": -0.28}, {"member": "H2Se", "note": "0.8 per nm²; hydrogen-bonded; counted from a metastable form of the clean slab; its class is unchecked against measurements", "r²SCAN+rVV10": -0.39, "rev-vdW-DF2": -0.39, "RPBE-D3": -0.38, "HSE06-D3": -0.44, "ωB97M-V": -0.35}, {"member": "HBr", "note": "0.8 per nm²; hydrogen-bonded; counted from a metastable form of the clean slab; the search also met a lower product of a reaction, at -0.53 eV in r²SCAN+rVV10; its class is unchecked against measurements", "r²SCAN+rVV10": -0.51, "rev-vdW-DF2": -0.48, "RPBE-D3": -0.42, "HSE06-D3": -0.51, "ωB97M-V": -0.38}], "agreement": {"margin": 0.05, "all methods": {"on_each_member's_sign": {"agree": 4, "disagree": 0}, "on_each_pair's_order": {"agree": 3, "disagree": 0, "too_close_to_tell": 3}}, "rev-vdW-DF2 against r²SCAN+rVV10": {"on_each_member's_sign": {"agree": 4, "disagree": 0}, "on_each_pair's_order": {"agree": 5, "disagree": 0, "too_close_to_tell": 1}, "mean_difference": 0.0125, "mean_absolute_difference_as_percent_of_the_mean_size": 3.5, "mean_absolute_difference_in_changes_between_members_as_percent_of_their_mean_size": 12.2}, "RPBE-D3 against r²SCAN+rVV10": {"on_each_member's_sign": {"agree": 4, "disagree": 0}, "on_each_pair's_order": {"agree": 4, "disagree": 0, "too_close_to_tell": 2}, "mean_difference": 0.0375, "mean_absolute_difference_as_percent_of_the_mean_size": 10.6, "mean_absolute_difference_in_changes_between_members_as_percent_of_their_mean_size": 30.0}, "HSE06-D3 against r²SCAN+rVV10": {"on_each_member's_sign": {"agree": 4, "disagree": 0}, "on_each_pair's_order": {"agree": 5, "disagree": 0, "too_close_to_tell": 1}, "mean_difference": -0.055, "mean_absolute_difference_as_percent_of_the_mean_size": 15.5, "mean_absolute_difference_in_changes_between_members_as_percent_of_their_mean_size": 35.6}, "ωB97M-V against r²SCAN+rVV10": {"on_each_member's_sign": {"agree": 4, "disagree": 0}, "on_each_pair's_order": {"agree": 3, "disagree": 0, "too_close_to_tell": 3}, "mean_difference": 0.0275, "mean_absolute_difference_as_percent_of_the_mean_size": 16.2, "mean_absolute_difference_in_changes_between_members_as_percent_of_their_mean_size": 65.6}}}]}